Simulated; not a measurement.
{"material": "P6₃mc ZnO(11-20) on I-42d ZnGeP₂(100)", "family": "junctions of semiconductors and insulators", "design": {"substrate": "ZnGeP2", "film": "ZnO", "fit": 1}, "method": "One abrupt interface between two stoichiometric slabs in vacuum, at 0 K, with the film strained to the substrate. Indices are on the axes of each space group's standard setting. Each crystal was relaxed beforehand in r²SCAN+rVV10 in VASP. The learned potential PET-MAD ranked its faces and endings, and with D3 chose the arrangement, and but for magnetic metals and some other magnets set the film's thinning and inner displacements and each slab's far face, which DFT holds as they are. r²SCAN+rVV10 in our DFT code (PAW, 480 eV, dipole correction) relaxed up to 6 Å on each side of the interface, and the same atoms of each slab alone, for up to three pairs of endings. The values are those of the pair with the highest work of separation less the cost of its two cuts, which is the potential's less what the bare slabs gain in DFT. Band edges are those of the unstrained bulk crystals in HSE06, plus any spin–orbit shift from r²SCAN in VASP, lined up by the atoms' potentials in each slab's middle, and followed to the interface along any field there.", "check_against_measurements": {"summary": "The valence offsets were compared with published measurements on 103 pairs, whatever face was measured, and the conduction offsets on 40, many of them derived from measured gaps. They were 0.91 and 0.93 eV off (root mean square). Half of the valence offsets were within 0.38 eV, but 19 missed by over 1 eV, and the worst by 3.9 eV. Sorted afterwards, those with a face that is said to be made neutral by a partly filled plane, or with a warning of a field, did no better than predicting no change, and those with a gap of over 6 eV were about 1.2 eV off. The work and the dipole are unchecked. About a fifth of the library was added after this comparison: most of its magnets, ordered alloys and semimetals, every crystal of over 24 atoms, and those with Pr, Nd or a noble gas.", "properties": {"valence offset": {"bar": "missed, with a mean error in a change of 0.92 eV, against a bar of 0.35 and 1.76 for predicting no change", "least_change_taken_as_resolved": "0.95 eV"}, "conduction offset": {"bar": "missed, with a mean error in a change of 0.70 eV, against a bar of 0.35 and 1.42 for predicting no change", "least_change_taken_as_resolved": "0.95 eV"}}}, "warnings": ["Nothing tests how far the two crystals would react in time, or whether this interface could be grown. Other faces, endings or oxygen contents can give very different values."], "caution": "Some of these results are doubtful; see the notes after them.", "substrate": {"formula": "ZnGeP2", "space_group": "I-42d", "lattice_lengths_A": [5.432, 5.432, 10.681], "face": "(100)", "cells_in_the_ending": 1, "outer_planes_before_relaxing": "ZnGe, P₄ at 1.4 Å, Zn₂Ge₂ at 2.7 Å (the cut goes through a plane of Zn₂Ge₂, and leaves it partly filled, with ZnGe)", "on_the_relaxed_bare_face": "each element's outermost atom lies at a depth of 0.0 Å for Ge, 1.3 Å for Zn and 1.5 Å for P", "hse06_gap_eV": 1.87, "r2scan_rvv10_gap_without_spin_orbit_coupling_eV": 1.39, "spin_orbit_coupling_included": true, "bare_ionisation_energy_eV": 4.92, "bare_electron_affinity_eV": 3.06}, "film": {"formula": "ZnO", "space_group": "P6_3mc", "lattice_lengths_A": [3.232, 3.232, 5.202], "face": "(11-20)", "cells_in_the_ending": 1, "outer_planes_before_relaxing": "Zn₂O₂, Zn₂O₂ at 1.6 Å", "on_the_relaxed_bare_face": "each element's outermost atom lies at a depth of 0.0 Å for O and 0.2 Å for Zn", "note": "The lattice lengths are the unstrained crystal's, and the bare levels the strained film's.", "hse06_gap_eV": 2.52, "r2scan_rvv10_gap_without_spin_orbit_coupling_eV": 1.19, "spin_orbit_coupling_included": true, "bare_ionisation_energy_eV": 7.16, "bare_electron_affinity_eV": 4.64}, "fit": "2 cells of ZnO(11-20) on 1 of ZnGeP₂(100), with [1-100] along [010], in 58.0 Å² and 184 atoms; the film is strained by +2.7% and −3.0% in the plane and +0.5% along its normal", "values": {"valence_offset_eV": -1.58, "conduction_offset_eV": -0.93, "work_of_separation_J_per_m2": 1.49, "shortest_distance_across_A": 1.79, "interface_dipole_eV": 0.65, "alignment": "staggered (type II), with the lower conduction edge in ZnO and the higher valence edge in ZnGeP₂"}, "standard_errors": {}, "definitions": {"valence_offset_eV": "The film's valence edge less the substrate's.", "conduction_offset_eV": "The film's conduction edge less the substrate's.", "work_of_separation_J_per_m2": "The energy to part the interface into two relaxed slabs, with the film still strained.", "shortest_distance_across_A": "The shortest distance between an atom of the substrate and one of the film.", "interface_dipole_eV": "How far joining raises the film's levels against the substrate's, from where a common vacuum level puts them."}, "search": ["the learned potential PET-MAD, with D3's dispersion, relaxed 32 placings of 2 pairs of endings, and has a work of separation of 1.48 J/m² for this one", "ZnGeP₂ ends, before relaxing and in one cell of its face, in ZnGe, P₄ at 1.4 Å, Zn₂Ge₂ at 2.7 Å (the cut goes through a plane of Zn₂Ge₂, and leaves it partly filled, with ZnGe)", "ZnO ends, before relaxing and in one cell of its face, in Zn₂O₂, Zn₂O₂ at 1.6 Å"], "other_endings": ["in the same DFT with ZnGeP₂ ending in P₂, Zn₂Ge₂ at 1.4 Å, P₄ at 2.7 Å (the cut goes through a plane of P₄, and leaves it partly filled, with P₂), which ranks 0.44 J/m² behind: valence offset −1.71 eV, conduction offset −1.06 eV, dipole −0.16 eV and work of separation 0.95 J/m², with a bare ionisation energy of 5.61 eV for ZnGeP₂ and O–P nearest across (its joined cell's furthest atom, of P, moved 0.85 Å)"], "bonding": "shortest distance across 1.79 Å (O–Ge, the film's atom first); contacts within 1.17 times their covalent radii and 0.7 Å of both atoms' shortest: O–Ge 3.4 per nm² at 1.79–1.80 Å, O–Zn 1.7 per nm² at 1.94 Å, Zn–P 8.6 per nm² at 2.23–2.68 Å, Zn–Zn 1.7 per nm² at 2.49 Å", "structure": {"cell_A": [[5.432, 0.0, 0.0], [0.0, 10.681, 0.0], [0.0, 0.0, 60.48]], "symbols": "Zn Ge P P P P Zn Zn Ge Ge P P P P Zn Zn Ge Ge P P P P Zn Zn Ge Ge P P P P Zn Zn Ge Ge P P P P Zn Zn Ge Ge P P P P Zn Zn Ge Ge P P P P Zn Zn Ge Ge P P P P Zn Zn Ge Ge P P P P Zn Ge Zn Zn O O Zn Zn O O Zn Zn O O Zn Zn O O Zn Zn O O Zn Zn O O Zn Zn O O Zn Zn O O Zn Zn O O Zn Zn O O Zn Zn O O Zn Zn O O Zn Zn O O Zn Zn O O Zn Zn O O Zn Zn O O Zn Zn O O Zn Zn O O Zn Zn O O Zn Zn O O Zn Zn O O Zn Zn O O Zn Zn O O Zn Zn O O Zn Zn O O Zn Zn O O Zn Zn O O Zn Zn O O", "substrate_atoms": 72, "positions_from_the_learned_potential_A": [[5.43, 2.69, 8.23], [4.99, 7.4, 6.86], [4.69, 8.71, 8.72], [1.63, 1.21, 8.41], [0.87, 7.12, 8.79], [3.85, 4.24, 8.58], [2.79, 8.0, 9.99], [0.17, 0.05, 9.89], [2.65, 2.67, 9.92], [5.33, 5.35, 10.06], [1.33, 4.01, 11.32], [4.03, 6.64, 11.46], [4.06, 1.31, 11.26], [1.41, 9.37, 11.37], [5.41, 2.64, 12.67], [2.66, 5.29, 12.75], [0.01, 8.02, 12.7], [2.75, 0.02, 12.7], [4.07, 9.35, 14.04], [1.38, 1.34, 14.06], [1.34, 6.68, 14.06], [4.07, 4.01, 14.09], [2.72, 8.01, 15.42], [0.0, 0.0, 15.42], [2.72, 2.67, 15.42], [0.0, 5.34, 15.42], [1.36, 4.01, 16.76], [4.1, 6.68, 16.78], [4.05, 1.34, 16.78], [1.36, 9.35, 16.8], [0.0, 2.67, 18.14], [2.72, 5.34, 18.14], [0.0, 8.01, 18.14], [2.72, 0.0, 18.14], [4.07, 9.35, 19.47], [1.38, 1.34, 19.5], [1.34, 6.68, 19.5], [4.07, 4.01, 19.52], [2.72, 8.01, 20.85], [0.0, 0.0, 20.85], [2.72, 2.67, 20.85], [0.0, 5.34, 20.85], [1.36, 4.01, 22.19], [4.1, 6.68, 22.21], [4.05, 1.34, 22.21], [1.36, 9.35, 22.24], [0.0, 2.67, 23.57], [2.72, 5.34, 23.57], [0.0, 8.01, 23.57], [2.72, 0.0, 23.57], [4.07, 9.35, 24.91], [1.38, 1.34, 24.93], [1.34, 6.68, 24.93], [4.07, 4.01, 24.95], [2.7, 8.03, 26.3], [0.01, 10.66, 26.28], [2.72, 2.68, 26.3], [0.0, 5.33, 26.28], [1.35, 4.02, 27.63], [4.1, 6.68, 27.61], [4.09, 1.33, 27.62], [1.34, 9.34, 27.69], [0.02, 2.64, 29.02], [2.73, 5.38, 28.98], [0.01, 7.93, 29.05], [2.75, 0.02, 28.99], [3.92, 9.21, 30.33], [1.57, 1.49, 30.39], [1.4, 6.65, 30.43], [3.98, 3.95, 30.26], [0.43, 10.33, 30.94], [5.34, 5.17, 31.51], [3.19, 1.9, 53.38], [1.82, 9.91, 53.38], [3.47, 9.05, 53.62], [1.54, 1.04, 53.62], [0.65, 1.74, 52.04], [4.35, 9.75, 52.04], [0.74, 9.05, 52.0], [4.26, 1.04, 52.0], [3.4, 1.75, 50.36], [1.61, 9.76, 50.36], [3.45, 9.07, 50.39], [1.56, 1.06, 50.39], [0.71, 1.74, 48.76], [4.3, 9.75, 48.76], [0.71, 9.06, 48.76], [4.3, 1.05, 48.76], [3.42, 1.74, 47.14], [1.58, 9.75, 47.14], [3.43, 9.06, 47.14], [1.58, 1.05, 47.14], [0.71, 1.74, 45.52], [4.3, 9.75, 45.51], [0.71, 9.06, 45.51], [4.3, 1.05, 45.52], [3.42, 1.74, 43.89], [1.58, 9.75, 43.89], [3.43, 9.06, 43.89], [1.58, 1.05, 43.89], [0.71, 1.74, 42.27], [4.3, 9.75, 42.27], [0.71, 9.06, 42.26], [4.3, 1.05, 42.27], [3.42, 1.74, 40.64], [1.58, 9.75, 40.64], [3.43, 9.06, 40.64], [1.58, 1.05, 40.64], [0.71, 1.74, 39.02], [4.3, 9.75, 39.02], [0.71, 9.06, 39.02], [4.3, 1.05, 39.02], [3.4, 1.81, 37.47], [1.6, 9.77, 37.44], [3.42, 9.04, 37.41], [1.59, 1.07, 37.4], [0.67, 1.84, 35.86], [4.3, 9.74, 35.84], [0.71, 9.09, 35.81], [4.31, 1.03, 35.9], [3.35, 1.77, 34.44], [1.56, 9.9, 34.28], [3.37, 9.1, 34.19], [1.5, 1.18, 34.2], [0.55, 1.97, 32.67], [4.1, 9.94, 32.66], [0.63, 9.38, 32.65], [4.19, 1.24, 32.69], [3.19, 7.24, 53.38], [1.82, 4.57, 53.38], [3.47, 3.71, 53.62], [1.54, 6.38, 53.62], [0.65, 7.08, 52.04], [4.35, 4.41, 52.04], [0.74, 3.71, 52.0], [4.26, 6.38, 52.0], [3.4, 7.09, 50.36], [1.61, 4.42, 50.36], [3.45, 3.73, 50.39], [1.56, 6.4, 50.39], [0.71, 7.08, 48.76], [4.3, 4.41, 48.76], [0.71, 3.72, 48.76], [4.3, 6.39, 48.76], [3.42, 7.08, 47.14], [1.58, 4.41, 47.14], [3.43, 3.72, 47.14], [1.58, 6.39, 47.14], [0.71, 7.08, 45.52], [4.3, 4.41, 45.51], [0.71, 3.72, 45.51], [4.3, 6.39, 45.52], [3.42, 7.08, 43.89], [1.58, 4.41, 43.89], [3.43, 3.72, 43.89], [1.58, 6.39, 43.89], [0.71, 7.08, 42.27], [4.3, 4.41, 42.27], [0.71, 3.72, 42.26], [4.3, 6.39, 42.27], [3.42, 7.08, 40.64], [1.58, 4.41, 40.64], [3.43, 3.72, 40.64], [1.58, 6.39, 40.64], [0.71, 7.08, 39.02], [4.3, 4.41, 39.02], [0.71, 3.72, 39.02], [4.3, 6.39, 39.02], [3.45, 7.06, 37.39], [1.57, 4.43, 37.4], [3.44, 3.77, 37.33], [1.59, 6.4, 37.39], [0.75, 7.12, 35.79], [4.26, 4.43, 35.63], [0.69, 3.8, 35.74], [4.34, 6.41, 35.75], [3.57, 7.09, 34.08], [1.62, 4.59, 34.19], [3.34, 3.67, 34.01], [1.7, 6.56, 34.14], [0.95, 7.49, 32.6], [3.11, 2.84, 32.02], [0.86, 3.94, 32.49], [4.68, 6.41, 32.63]], "relaxed_positions_A": [[5.43, 2.69, 8.23], [4.99, 7.4, 6.86], [4.69, 8.71, 8.72], [1.63, 1.21, 8.41], [0.87, 7.12, 8.79], [3.85, 4.24, 8.58], [2.79, 8.0, 9.99], [0.17, 0.05, 9.89], [2.65, 2.67, 9.92], [5.33, 5.35, 10.06], [1.33, 4.01, 11.32], [4.03, 6.64, 11.46], [4.06, 1.31, 11.26], [1.41, 9.37, 11.37], [5.41, 2.64, 12.67], [2.66, 5.29, 12.75], [0.01, 8.02, 12.7], [2.75, 0.02, 12.7], [4.07, 9.35, 14.04], [1.38, 1.34, 14.06], [1.34, 6.68, 14.06], [4.07, 4.01, 14.09], [2.72, 8.01, 15.42], [0.0, 0.0, 15.42], [2.72, 2.67, 15.42], [0.0, 5.34, 15.42], [1.36, 4.01, 16.76], [4.1, 6.68, 16.78], [4.05, 1.34, 16.78], [1.36, 9.35, 16.8], [0.0, 2.67, 18.14], [2.72, 5.34, 18.14], [0.0, 8.01, 18.14], [2.72, 0.0, 18.14], [4.07, 9.35, 19.47], [1.38, 1.34, 19.5], [1.34, 6.68, 19.5], [4.07, 4.01, 19.52], [2.72, 8.01, 20.85], [0.0, 0.0, 20.85], [2.72, 2.67, 20.85], [0.0, 5.34, 20.85], [1.36, 4.01, 22.19], [4.1, 6.68, 22.21], [4.05, 1.34, 22.21], [1.36, 9.35, 22.24], [0.0, 2.67, 23.57], [2.72, 5.34, 23.57], [0.0, 8.01, 23.57], [2.72, 0.0, 23.57], [4.07, 9.35, 24.91], [1.38, 1.34, 24.93], [1.34, 6.68, 24.93], [4.07, 4.01, 24.95], [2.71, 8.01, 26.29], [0.02, 10.65, 26.28], [2.72, 2.67, 26.29], [-0.0, 5.34, 26.28], [1.36, 4.02, 27.61], [4.09, 6.67, 27.64], [4.08, 1.32, 27.61], [1.32, 9.29, 27.69], [-0.02, 2.71, 28.97], [2.69, 5.37, 29.0], [-0.0, 7.9, 29.08], [2.74, -0.04, 28.94], [3.86, 9.16, 30.35], [1.43, 1.37, 30.29], [1.34, 6.6, 30.49], [3.95, 3.95, 30.3], [0.45, 10.2, 30.99], [5.27, 5.16, 31.62], [3.24, 2.01, 53.46], [1.87, 10.02, 53.46], [3.52, 9.17, 53.7], [1.59, 1.15, 53.7], [0.71, 1.85, 52.12], [4.4, 9.87, 52.12], [0.79, 9.17, 52.08], [4.32, 1.15, 52.08], [3.45, 1.86, 50.44], [1.66, 9.87, 50.44], [3.5, 9.18, 50.47], [1.61, 1.17, 50.47], [0.76, 1.85, 48.84], [4.35, 9.86, 48.84], [0.77, 9.17, 48.84], [4.35, 1.16, 48.84], [3.47, 1.85, 47.22], [1.64, 9.86, 47.22], [3.48, 9.17, 47.22], [1.63, 1.16, 47.22], [0.76, 1.85, 45.59], [4.35, 9.86, 45.59], [0.77, 9.17, 45.59], [4.35, 1.16, 45.59], [3.47, 1.85, 43.97], [1.64, 9.86, 43.97], [3.48, 9.17, 43.97], [1.63, 1.16, 43.97], [0.76, 1.85, 42.35], [4.35, 9.86, 42.35], [0.77, 9.17, 42.34], [4.35, 1.16, 42.35], [3.47, 1.85, 40.72], [1.64, 9.86, 40.72], [3.48, 9.17, 40.72], [1.63, 1.16, 40.72], [0.76, 1.85, 39.1], [4.35, 9.86, 39.1], [0.77, 9.17, 39.1], [4.35, 1.16, 39.1], [3.46, 1.88, 37.5], [1.63, 9.88, 37.49], [3.46, 9.16, 37.49], [1.62, 1.17, 37.46], [0.7, 1.92, 35.9], [4.32, 9.83, 35.87], [0.74, 9.19, 35.88], [4.32, 1.12, 35.89], [3.38, 1.95, 34.4], [1.59, 9.98, 34.32], [3.38, 9.12, 34.28], [1.54, 1.26, 34.21], [0.55, 2.06, 32.73], [4.11, 9.86, 32.71], [0.65, 9.36, 32.73], [4.23, 1.18, 32.72], [3.24, 7.35, 53.46], [1.87, 4.68, 53.46], [3.52, 3.82, 53.7], [1.59, 6.5, 53.7], [0.71, 7.2, 52.12], [4.4, 4.52, 52.12], [0.79, 3.82, 52.08], [4.32, 6.5, 52.08], [3.45, 7.2, 50.44], [1.66, 4.53, 50.44], [3.5, 3.84, 50.47], [1.61, 6.51, 50.47], [0.76, 7.19, 48.84], [4.35, 4.52, 48.84], [0.77, 3.83, 48.84], [4.35, 6.5, 48.84], [3.47, 7.19, 47.22], [1.64, 4.52, 47.22], [3.48, 3.83, 47.22], [1.63, 6.5, 47.22], [0.76, 7.19, 45.59], [4.35, 4.52, 45.59], [0.77, 3.83, 45.59], [4.35, 6.5, 45.59], [3.47, 7.19, 43.97], [1.64, 4.52, 43.97], [3.48, 3.83, 43.97], [1.63, 6.5, 43.97], [0.76, 7.19, 42.35], [4.35, 4.52, 42.35], [0.77, 3.83, 42.34], [4.35, 6.5, 42.35], [3.47, 7.19, 40.72], [1.64, 4.52, 40.72], [3.48, 3.83, 40.72], [1.63, 6.5, 40.72], [0.76, 7.19, 39.1], [4.35, 4.52, 39.1], [0.77, 3.83, 39.1], [4.35, 6.5, 39.1], [3.49, 7.18, 37.47], [1.64, 4.53, 37.47], [3.49, 3.84, 37.48], [1.64, 6.5, 37.48], [0.81, 7.21, 35.86], [4.35, 4.54, 35.8], [0.76, 3.87, 35.84], [4.4, 6.52, 35.87], [3.59, 7.08, 34.17], [1.69, 4.61, 34.23], [3.44, 3.83, 34.27], [1.72, 6.59, 34.22], [0.99, 7.47, 32.65], [3.19, 2.24, 31.5], [0.78, 3.98, 32.61], [4.66, 6.47, 32.68]], "largest_force_eV_per_A": 0.051}, "notes_on_the_results": {"known_limit": "Our DFT code often warns that a k-mesh, which is shifted off Γ, lacks the crystal's symmetry. For 107 bulk crystals with that warning, the HSE06 gaps were within 0.1 eV of VASP's. Its effect on the slabs is untested. ", "warnings": ["ZnGeP₂'s bare levels, and so the dipole, are those of its partly filled plane, and may be far from a real surface's. So may the line-up, where the crystals hardly bond.", "The joined cell has rearranged, moving an atom of Zn in ZnO by 2.8 Å, and another search could end elsewhere.", "The crystals have begun to react or mix, and the values include that. These atoms have lost at least half of their shortest bonds to their own crystal, and are bonded to the other: 1 Zn of ZnO (from O to P)."]}, "run_times": ["structure search with the learned potential PET-MAD and D3 (184 atoms): 449 s on 16 vCPUs (AMD EPYC).", "r²SCAN+rVV10 potentials and edges of a bulk crystal in our DFT code, 2 runs (4 to 8 atoms): 4 to 5 s each on 16 vCPUs (AMD EPYC).", "HSE06 band edges of a bulk crystal in our DFT code, 2 runs (4 to 8 atoms): 13 to 21 s each on 16 vCPUs (AMD EPYC, Intel Xeon).", "r²SCAN+rVV10 relaxation of a slab in our DFT code, 5 runs (72 to 184 atoms): 69 to 1,388 s each on 16 vCPUs (Intel Xeon).", "r²SCAN+rVV10 single point of a slab in our DFT code, 5 runs (72 to 184 atoms): 22 to 523 s each on 16 vCPUs (AMD EPYC, Intel Xeon)."]}